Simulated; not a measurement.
{"material": "P-3m1 CaMg₂N₂(0001) on Pnma SnS(100)", "family": "junctions of semiconductors and insulators", "design": {"substrate": "SnS", "film": "CaMg2N2", "fit": 1}, "method": "One abrupt interface between two stoichiometric slabs in vacuum, at 0 K, with the film strained to the substrate. Indices are on the axes of each space group's standard setting. Each crystal was relaxed beforehand in r²SCAN+rVV10 in VASP. The learned potential PET-MAD ranked its faces and endings, and with D3 chose the arrangement, and but for magnetic metals and some other magnets set the film's thinning and inner displacements and each slab's far face, which DFT holds as they are. r²SCAN+rVV10 in our DFT code (PAW, 480 eV, dipole correction) relaxed up to 6 Å on each side of the interface, and the same atoms of each slab alone, for up to three pairs of endings. The values are those of the pair with the highest work of separation less the cost of its two cuts, which is the potential's less what the bare slabs gain in DFT. Band edges are those of the unstrained bulk crystals in HSE06, plus any spin–orbit shift, lined up by the atoms' potentials in each slab's middle, and followed to the interface along any field there. The spin–orbit shifts of SnS are from r²SCAN in VASP.", "check_against_measurements": {"summary": "The valence offsets were compared with published measurements on 103 pairs, whatever face was measured, and the conduction offsets on 40, many of them derived from measured gaps. They were 0.91 and 0.93 eV off (root mean square). Half of the valence offsets were within 0.38 eV, but 19 missed by over 1 eV, and the worst by 3.9 eV. Sorted afterwards, those with a face that is said to be made neutral by a partly filled plane, or with a warning of a field, did no better than predicting no change, and those with a gap of over 6 eV were about 1.2 eV off. The work and the dipole are unchecked. About a fifth of the library was added after this comparison: most of its magnets, ordered alloys and semimetals, every crystal of over 24 atoms, and those with Pr, Nd or a noble gas.", "properties": {"valence offset": {"bar": "missed, with a mean error in a change of 0.92 eV, against a bar of 0.35 and 1.76 for predicting no change", "least_change_taken_as_resolved": "0.95 eV"}, "conduction offset": {"bar": "missed, with a mean error in a change of 0.70 eV, against a bar of 0.35 and 1.42 for predicting no change", "least_change_taken_as_resolved": "0.95 eV"}}}, "warnings": ["Nothing tests how far the two crystals would react in time, or whether this interface could be grown. Other faces, endings or oxygen contents can give very different values."], "caution": "Some of these results are doubtful; see the notes after them.", "substrate": {"formula": "SnS", "space_group": "Pnma", "lattice_lengths_A": [11.164, 3.962, 4.426], "face": "(100)", "cells_in_the_ending": 1, "outer_planes_before_relaxing": "Sn, S at 0.3 Å, S at 2.6 Å, Sn at 2.9 Å", "on_the_relaxed_bare_face": "each element's outermost atom lies at a depth of 0.0 Å for Sn and 0.4 Å for S", "hse06_gap_eV": 1.13, "r2scan_rvv10_gap_without_spin_orbit_coupling_eV": 1.05, "spin_orbit_coupling_included": true, "bare_ionisation_energy_eV": 4.7, "bare_electron_affinity_eV": 3.57}, "film": {"formula": "CaMg2N2", "space_group": "P-3m1", "lattice_lengths_A": [3.523, 3.523, 6.041], "face": "(0001)", "cells_in_the_ending": 1, "outer_planes_before_relaxing": "Mg, N at 0.6 Å, Ca at 2.2 Å", "on_the_relaxed_bare_face": "each element's outermost atom lies at a depth of 0.0 Å for Mg, 0.6 Å for N and 2.2 Å for Ca", "note": "The lattice lengths are the unstrained crystal's, and the bare levels the strained film's.", "hse06_gap_eV": 3.31, "r2scan_rvv10_gap_without_spin_orbit_coupling_eV": 2.78, "spin_orbit_coupling_included": false, "bare_ionisation_energy_eV": 3.97, "bare_electron_affinity_eV": 0.67}, "fit": "11 cells of CaMg₂N₂(0001) on 7 of SnS(100), with [14-50] along [012], in 122.8 Å² and 277 atoms; the film is strained by +4.1% and −0.3% in the plane and −1.0% along its normal", "values": {"valence_offset_eV": -0.23, "conduction_offset_eV": 1.95, "work_of_separation_J_per_m2": 0.59, "shortest_distance_across_A": 2.18, "interface_dipole_eV": -0.96, "alignment": "straddling (type I), with the lower conduction edge in SnS and the higher valence edge in SnS"}, "standard_errors": {}, "definitions": {"valence_offset_eV": "The film's valence edge less the substrate's.", "conduction_offset_eV": "The film's conduction edge less the substrate's.", "work_of_separation_J_per_m2": "The energy to part the interface into two relaxed slabs, with the film still strained.", "shortest_distance_across_A": "The shortest distance between an atom of the substrate and one of the film.", "interface_dipole_eV": "How far joining raises the film's levels against the substrate's, from where a common vacuum level puts them."}, "search": ["the learned potential PET-MAD, with D3's dispersion, relaxed 32 placings, and has a work of separation of 0.72 J/m² for this one", "SnS ends, before relaxing and in one cell of its face, in Sn, S at 0.3 Å, S at 2.6 Å, Sn at 2.9 Å", "CaMg₂N₂ ends, before relaxing and in one cell of its face, in Mg, N at 0.6 Å, Ca at 2.2 Å"], "other_endings": [], "bonding": "shortest distance across 2.18 Å (N–Sn, the film's atom first); contacts within 1.17 times their covalent radii and 0.7 Å of both atoms' shortest: N–Sn 1.6 per nm² at 2.18–2.21 Å, Mg–S 2.4 per nm² at 2.73–2.87 Å, Mg–Sn 4.1 per nm² at 2.84–3.24 Å", "structure": {"cell_A": [[3.962, 8.852, 0.0], [-11.887, 4.426, 0.0], [0.0, 0.0, 51.84]], "symbols": "Sn S S Sn Sn S S Sn Sn S S Sn Sn S S Sn Sn S S Sn Sn S S Sn Sn S S Sn Sn S S Sn Sn S S Sn Sn S S Sn Sn S S Sn Sn S S Sn Sn S S Sn Sn S S Sn Sn S S Sn Sn S S Sn Sn S S Sn Sn S S Sn Sn S S Sn Sn S S Sn Sn S S Sn Sn S S Sn Sn S S Sn Sn S S Sn Sn S S Sn Sn S S Sn Sn S S Sn Sn S S Sn Mg N Ca N Mg Mg N Ca N Mg Mg N Ca N Mg Mg N Ca N Mg Mg N Ca N Mg Mg N Ca N Mg Mg N Ca N Mg Mg N Ca N Mg Mg N Ca N Mg Mg N Ca N Mg Mg N Ca N Mg Mg N Ca N Mg Mg N Ca N Mg Mg N Ca N Mg Mg N Ca N Mg Mg N Ca N Mg Mg N Ca N Mg Mg N Ca N Mg Mg N Ca N Mg Mg N Ca N Mg Mg N Ca N Mg Mg N Ca N Mg Mg N Ca N Mg Mg N Ca N Mg Mg N Ca N Mg Mg N Ca N Mg Mg N Ca N Mg Mg N Ca N Mg Mg N Ca N Mg Mg N Ca N Mg Mg N Ca N Mg Mg N Ca N Mg Mg N Ca N Mg", "substrate_atoms": 112, "positions_from_the_learned_potential_A": [[-4.96, 8.39, 6.63], [-6.94, 6.66, 6.99], [-4.96, 8.86, 9.19], [-6.94, 6.16, 9.54], [-4.95, 7.2, 12.24], [-6.93, 4.5, 12.59], [-4.95, 6.71, 14.83], [-6.93, 4.98, 15.18], [-4.95, 8.3, 17.82], [-6.93, 6.57, 18.17], [-4.95, 8.78, 20.41], [-6.93, 6.08, 20.76], [-5.04, 7.17, 23.44], [-6.93, 4.54, 23.61], [-4.91, 6.74, 26.13], [-6.97, 4.99, 26.78], [-8.92, 3.97, 6.63], [-6.94, 11.09, 6.99], [-8.92, 4.43, 9.19], [-6.94, 10.59, 9.54], [-4.95, 11.62, 12.24], [-6.93, 8.92, 12.59], [-4.95, 11.13, 14.83], [-6.93, 9.41, 15.18], [-8.91, 3.87, 17.82], [-6.93, 11.0, 18.17], [-8.91, 4.36, 20.41], [-6.93, 10.51, 20.76], [-4.87, 11.65, 23.51], [-6.91, 8.92, 23.53], [-4.94, 11.22, 26.22], [-6.8, 9.14, 26.66], [-1.0, 8.39, 6.63], [-2.98, 6.66, 6.99], [-1.0, 8.86, 9.19], [-2.98, 6.16, 9.54], [-0.99, 7.2, 12.24], [-2.97, 4.5, 12.59], [-0.99, 6.71, 14.83], [-2.97, 4.98, 15.18], [-0.99, 8.3, 17.82], [-2.97, 6.57, 18.17], [-0.99, 8.78, 20.41], [-2.97, 6.08, 20.76], [-1.01, 7.23, 23.42], [-2.98, 4.52, 23.76], [-1.04, 6.74, 26.11], [-2.98, 4.95, 26.26], [-4.96, 3.97, 6.63], [-2.98, 11.09, 6.99], [-4.96, 4.43, 9.19], [-2.98, 10.59, 9.54], [-4.95, 2.77, 12.24], [-2.97, 8.92, 12.59], [-4.95, 2.28, 14.83], [-2.97, 9.41, 15.18], [-4.95, 3.87, 17.82], [-2.97, 11.0, 18.17], [-4.95, 4.36, 20.41], [-2.97, 10.51, 20.76], [-5.05, 2.84, 23.37], [-3.0, 8.97, 23.74], [-4.97, 2.19, 26.13], [-3.0, 9.33, 26.25], [-8.92, 8.39, 6.63], [0.99, 2.23, 6.99], [-8.92, 8.86, 9.19], [-10.91, 6.16, 9.54], [-8.91, 7.2, 12.24], [-10.9, 4.5, 12.59], [-8.91, 6.71, 14.83], [-10.9, 4.98, 15.18], [-8.91, 8.3, 17.82], [-10.9, 6.57, 18.17], [-8.91, 8.78, 20.41], [-10.9, 6.08, 20.76], [-8.78, 7.22, 23.38], [-10.89, 4.53, 23.73], [-8.91, 6.8, 26.1], [-10.84, 4.97, 26.18], [2.97, 8.39, 6.63], [0.99, 6.66, 6.99], [2.96, 8.86, 9.19], [0.98, 6.16, 9.54], [2.97, 7.2, 12.24], [0.99, 4.5, 12.59], [2.97, 6.71, 14.83], [0.99, 4.98, 15.18], [2.97, 8.3, 17.82], [0.99, 6.57, 18.17], [2.97, 8.78, 20.41], [0.99, 6.08, 20.76], [3.09, 7.08, 23.54], [1.01, 4.57, 23.75], [-8.84, 11.16, 26.17], [1.07, 5.01, 26.2], [-1.0, 3.97, 6.63], [-2.98, 2.23, 6.99], [-1.0, 4.43, 9.19], [-2.98, 1.74, 9.54], [-0.99, 2.77, 12.24], [0.99, 8.92, 12.59], [-0.99, 2.28, 14.83], [0.99, 9.41, 15.18], [-0.99, 3.87, 17.82], [-2.97, 2.14, 18.17], [-0.99, 4.36, 20.41], [-2.97, 1.66, 20.76], [-0.99, 2.79, 23.44], [1.05, 8.88, 23.76], [-1.01, 2.36, 26.05], [1.02, 9.39, 26.24], [-1.23, 1.51, 45.21], [-2.06, 3.39, 44.64], [-0.05, 3.22, 43.04], [-1.3, 1.43, 41.43], [-2.12, 3.32, 40.89], [-1.31, 1.42, 39.23], [-2.13, 3.32, 38.68], [-0.1, 3.17, 37.07], [-1.32, 1.41, 35.47], [-2.14, 3.31, 34.92], [-1.34, 1.4, 33.26], [-2.15, 3.31, 32.75], [-0.2, 3.1, 31.14], [-1.4, 1.33, 29.63], [-2.19, 3.22, 28.89], [-4.11, 3.52, 45.21], [-4.94, 5.4, 44.64], [-2.93, 5.23, 43.04], [-4.18, 3.44, 41.43], [-5.0, 5.34, 40.89], [-4.19, 3.43, 39.23], [-5.01, 5.33, 38.68], [-2.98, 5.18, 37.07], [-4.2, 3.42, 35.47], [-5.02, 5.32, 34.92], [-4.22, 3.42, 33.23], [-5.05, 5.34, 32.69], [-2.98, 5.13, 31.1], [-4.23, 3.39, 29.61], [-4.87, 5.28, 28.88], [-6.99, 5.53, 45.21], [-7.83, 7.42, 44.64], [-5.81, 7.25, 43.04], [-7.06, 5.45, 41.43], [-7.89, 7.35, 40.89], [-7.07, 5.44, 39.23], [-7.9, 7.34, 38.68], [-5.87, 7.19, 37.07], [-7.08, 5.43, 35.47], [-7.9, 7.33, 34.92], [-7.09, 5.41, 33.23], [-7.89, 7.32, 32.67], [-5.83, 7.13, 31.12], [-7.11, 5.37, 28.97], [-8.2, 7.23, 28.7], [2.37, 6.74, 45.21], [1.54, 8.62, 44.64], [3.55, 8.45, 43.04], [2.3, 6.66, 41.43], [1.48, 8.55, 40.89], [2.29, 6.65, 39.23], [1.47, 8.55, 38.68], [3.5, 8.4, 37.07], [2.29, 6.64, 35.47], [1.46, 8.54, 34.92], [2.27, 6.63, 33.26], [1.45, 8.53, 32.75], [3.41, 8.33, 31.15], [2.19, 6.56, 29.68], [1.37, 8.42, 28.97], [-0.51, 8.75, 45.21], [-1.34, 10.63, 44.64], [-3.29, 1.61, 43.04], [-0.58, 8.67, 41.43], [-1.4, 10.57, 40.89], [-0.59, 8.66, 39.23], [-1.41, 10.56, 38.68], [-3.35, 1.56, 37.07], [-0.6, 8.65, 35.47], [-1.42, 10.55, 34.92], [-0.6, 8.66, 33.26], [-1.44, 10.55, 32.72], [-3.39, 1.52, 31.09], [-0.65, 8.61, 29.59], [-1.41, 10.51, 28.84], [-3.39, 10.76, 45.21], [-8.19, 3.79, 44.64], [-6.17, 3.62, 43.04], [-3.46, 10.68, 41.43], [-8.25, 3.73, 40.89], [-3.47, 10.67, 39.23], [-8.26, 3.72, 38.68], [-6.23, 3.57, 37.07], [-3.48, 10.67, 35.47], [-8.26, 3.71, 34.92], [-3.48, 10.65, 33.24], [-8.28, 3.7, 32.69], [-6.27, 3.45, 31.0], [-3.52, 10.59, 29.57], [-8.54, 3.35, 28.73], [-10.23, 3.92, 45.21], [-11.07, 5.81, 44.64], [-9.06, 5.64, 43.04], [-10.3, 3.84, 41.43], [-11.13, 5.74, 40.89], [-6.35, 12.68, 39.23], [-11.14, 5.73, 38.68], [-9.11, 5.58, 37.07], [-6.36, 12.68, 35.47], [-11.14, 5.72, 34.92], [-6.38, 12.67, 33.26], [-11.15, 5.7, 32.74], [-9.22, 5.5, 31.07], [-6.46, 12.59, 29.62], [-11.29, 5.63, 29.01], [-9.87, 7.54, 45.21], [1.18, 5.0, 44.64], [-8.7, 9.26, 43.04], [-9.94, 7.46, 41.43], [1.12, 4.93, 40.89], [-9.95, 7.45, 39.23], [1.11, 4.92, 38.68], [-8.75, 9.2, 37.07], [-9.96, 7.45, 35.47], [1.1, 4.92, 34.92], [-9.97, 7.43, 33.24], [1.11, 4.9, 32.74], [-8.87, 9.14, 31.11], [-10.04, 7.35, 29.67], [0.98, 4.8, 29.03], [-0.87, 5.13, 45.21], [-1.7, 7.01, 44.64], [0.31, 6.84, 43.04], [-0.94, 5.05, 41.43], [-1.76, 6.94, 40.89], [-0.95, 5.04, 39.23], [-1.77, 6.94, 38.68], [0.26, 6.79, 37.07], [-0.96, 5.03, 35.47], [-1.78, 6.93, 34.92], [-0.96, 5.03, 33.27], [-1.78, 6.92, 32.75], [0.19, 6.75, 31.13], [-1.03, 4.96, 29.6], [-1.77, 6.87, 28.87], [-3.75, 7.14, 45.21], [-4.58, 9.02, 44.64], [-2.57, 8.85, 43.04], [-3.82, 7.06, 41.43], [-4.64, 8.96, 40.89], [-3.83, 7.05, 39.23], [-4.65, 8.95, 38.68], [-2.62, 8.8, 37.07], [-3.84, 7.04, 35.47], [-4.66, 8.94, 34.92], [-3.83, 7.04, 33.25], [-4.7, 8.92, 32.69], [-2.63, 8.75, 31.07], [-3.85, 7.0, 29.62], [-4.57, 8.82, 28.85], [-6.63, 9.15, 45.21], [-7.47, 11.04, 44.64], [-5.45, 10.87, 43.04], [-6.7, 9.07, 41.43], [-7.52, 10.97, 40.89], [-6.71, 9.06, 39.23], [-7.54, 10.96, 38.68], [-5.51, 10.81, 37.07], [-6.72, 9.06, 35.47], [-7.54, 10.95, 34.92], [-6.74, 9.05, 33.25], [-7.54, 10.93, 32.72], [-5.54, 10.82, 31.12], [-6.81, 9.05, 28.87], [-7.78, 11.05, 28.84]], "relaxed_positions_A": [[-4.96, 8.39, 6.63], [-6.94, 6.66, 6.99], [-4.96, 8.86, 9.19], [-6.94, 6.16, 9.54], [-4.95, 7.2, 12.24], [-6.93, 4.5, 12.59], [-4.95, 6.71, 14.83], [-6.93, 4.98, 15.18], [-4.95, 8.3, 17.82], [-6.93, 6.57, 18.17], [-4.95, 8.78, 20.41], [-6.93, 6.08, 20.76], [-5.03, 7.21, 23.43], [-6.92, 4.57, 23.59], [-4.91, 6.78, 26.08], [-6.96, 5.0, 26.77], [-8.92, 3.97, 6.63], [-6.94, 11.09, 6.99], [-8.92, 4.43, 9.19], [-6.94, 10.59, 9.54], [-4.95, 11.62, 12.24], [-6.93, 8.92, 12.59], [-4.95, 11.13, 14.83], [-6.93, 9.41, 15.18], [-8.91, 3.87, 17.82], [-6.93, 11.0, 18.17], [-8.91, 4.36, 20.41], [-6.93, 10.51, 20.76], [-4.87, 11.69, 23.49], [-6.92, 8.96, 23.5], [-4.94, 11.27, 26.2], [-6.8, 9.12, 26.66], [-1.0, 8.39, 6.63], [-2.98, 6.66, 6.99], [-1.0, 8.86, 9.19], [-2.98, 6.16, 9.54], [-0.99, 7.2, 12.24], [-2.97, 4.5, 12.59], [-0.99, 6.71, 14.83], [-2.97, 4.98, 15.18], [-0.99, 8.3, 17.82], [-2.97, 6.57, 18.17], [-0.99, 8.78, 20.41], [-2.97, 6.08, 20.76], [-1.02, 7.27, 23.41], [-2.98, 4.55, 23.72], [-1.03, 6.76, 26.08], [-2.98, 4.98, 26.24], [-4.96, 3.97, 6.63], [-2.98, 11.09, 6.99], [-4.96, 4.43, 9.19], [-2.98, 10.59, 9.54], [-4.95, 2.77, 12.24], [-2.97, 8.92, 12.59], [-4.95, 2.28, 14.83], [-2.97, 9.41, 15.18], [-4.95, 3.87, 17.82], [-2.97, 11.0, 18.17], [-4.95, 4.36, 20.41], [-2.97, 10.51, 20.76], [-5.04, 2.86, 23.37], [-3.0, 9.01, 23.74], [-4.94, 2.22, 26.1], [-3.01, 9.42, 26.26], [-8.92, 8.39, 6.63], [0.99, 2.23, 6.99], [-8.92, 8.86, 9.19], [-10.91, 6.16, 9.54], [-8.91, 7.2, 12.24], [-10.9, 4.5, 12.59], [-8.91, 6.71, 14.83], [-10.9, 4.98, 15.18], [-8.91, 8.3, 17.82], [-10.9, 6.57, 18.17], [-8.91, 8.78, 20.41], [-10.9, 6.08, 20.76], [-8.79, 7.25, 23.38], [-10.88, 4.55, 23.71], [-8.88, 6.8, 26.09], [-10.86, 5.01, 26.17], [2.97, 8.39, 6.63], [0.99, 6.66, 6.99], [2.96, 8.86, 9.19], [0.98, 6.16, 9.54], [2.97, 7.2, 12.24], [0.99, 4.5, 12.59], [2.97, 6.71, 14.83], [0.99, 4.98, 15.18], [2.97, 8.3, 17.82], [0.99, 6.57, 18.17], [2.97, 8.78, 20.41], [0.99, 6.08, 20.76], [3.08, 7.11, 23.5], [1.01, 4.58, 23.75], [-8.83, 11.17, 26.12], [1.05, 5.08, 26.21], [-1.0, 3.97, 6.63], [-2.98, 2.23, 6.99], [-1.0, 4.43, 9.19], [-2.98, 1.74, 9.54], [-0.99, 2.77, 12.24], [0.99, 8.92, 12.59], [-0.99, 2.28, 14.83], [0.99, 9.41, 15.18], [-0.99, 3.87, 17.82], [-2.97, 2.14, 18.17], [-0.99, 4.36, 20.41], [-2.97, 1.66, 20.76], [-1.0, 2.83, 23.39], [1.04, 8.9, 23.74], [-1.02, 2.37, 25.99], [1.03, 9.4, 26.23], [-1.24, 1.5, 45.26], [-2.07, 3.38, 44.68], [-0.06, 3.21, 43.09], [-1.31, 1.42, 41.48], [-2.13, 3.32, 40.94], [-1.32, 1.41, 39.27], [-2.14, 3.31, 38.72], [-0.11, 3.16, 37.12], [-1.32, 1.4, 35.52], [-2.15, 3.3, 34.96], [-1.34, 1.4, 33.3], [-2.15, 3.3, 32.78], [-0.2, 3.09, 31.17], [-1.4, 1.33, 29.65], [-2.19, 3.22, 28.93], [-4.12, 3.51, 45.26], [-4.95, 5.4, 44.68], [-2.94, 5.23, 43.09], [-4.19, 3.43, 41.48], [-5.01, 5.33, 40.94], [-4.2, 3.42, 39.27], [-5.02, 5.32, 38.72], [-2.99, 5.17, 37.12], [-4.21, 3.42, 35.52], [-5.03, 5.31, 34.96], [-4.22, 3.42, 33.27], [-5.05, 5.33, 32.72], [-2.99, 5.12, 31.13], [-4.24, 3.38, 29.64], [-4.9, 5.26, 28.91], [-7.0, 5.53, 45.26], [-7.83, 7.41, 44.68], [-5.82, 7.24, 43.09], [-7.07, 5.44, 41.48], [-7.89, 7.34, 40.94], [-7.08, 5.44, 39.27], [-7.9, 7.33, 38.72], [-5.87, 7.18, 37.12], [-7.09, 5.43, 35.52], [-7.91, 7.32, 34.96], [-7.1, 5.41, 33.27], [-7.9, 7.31, 32.69], [-5.82, 7.13, 31.18], [-7.14, 5.34, 28.95], [-8.21, 7.21, 28.71], [2.37, 6.73, 45.26], [1.53, 8.62, 44.68], [3.54, 8.45, 43.09], [2.29, 6.65, 41.48], [1.47, 8.55, 40.94], [2.28, 6.64, 39.27], [1.46, 8.54, 38.72], [3.49, 8.39, 37.12], [2.28, 6.63, 35.52], [1.46, 8.53, 34.96], [2.26, 6.63, 33.3], [1.45, 8.52, 32.78], [3.4, 8.32, 31.17], [2.19, 6.55, 29.69], [1.36, 8.42, 28.98], [-0.52, 8.74, 45.26], [-1.35, 10.63, 44.68], [-3.3, 1.61, 43.09], [-0.59, 8.66, 41.48], [-1.41, 10.56, 40.94], [-0.6, 8.65, 39.27], [-1.42, 10.55, 38.72], [-3.35, 1.55, 37.12], [-0.6, 8.65, 35.52], [-1.43, 10.54, 34.96], [-0.61, 8.65, 33.3], [-1.44, 10.55, 32.75], [-3.4, 1.5, 31.12], [-0.66, 8.6, 29.62], [-1.43, 10.49, 28.87], [-3.4, 10.76, 45.26], [-8.19, 3.79, 44.68], [-6.18, 3.62, 43.09], [-3.47, 10.67, 41.48], [-8.25, 3.72, 40.94], [-3.48, 10.67, 39.27], [-8.26, 3.71, 38.72], [-6.23, 3.56, 37.12], [-3.49, 10.66, 35.52], [-8.27, 3.7, 34.96], [-3.48, 10.65, 33.28], [-8.29, 3.69, 32.71], [-6.27, 3.43, 31.05], [-3.53, 10.58, 29.6], [-8.53, 3.36, 28.75], [-10.24, 3.92, 45.26], [-11.08, 5.8, 44.68], [-9.06, 5.63, 43.09], [-10.31, 3.83, 41.48], [-11.14, 5.73, 40.94], [-6.36, 12.68, 39.27], [-11.15, 5.72, 38.72], [-9.12, 5.57, 37.12], [-6.37, 12.67, 35.52], [-11.15, 5.71, 34.96], [-6.39, 12.67, 33.3], [-11.16, 5.7, 32.76], [-9.23, 5.5, 31.11], [-6.46, 12.59, 29.64], [-11.29, 5.62, 29.02], [-9.88, 7.54, 45.26], [1.17, 4.99, 44.68], [-8.7, 9.25, 43.09], [-9.95, 7.45, 41.48], [1.11, 4.93, 40.94], [-9.96, 7.45, 39.27], [1.1, 4.92, 38.72], [-8.76, 9.2, 37.12], [-9.97, 7.44, 35.52], [1.09, 4.91, 34.96], [-9.98, 7.42, 33.28], [1.1, 4.89, 32.76], [-8.89, 9.13, 31.14], [-10.05, 7.35, 29.69], [0.97, 4.79, 29.04], [-0.88, 5.12, 45.26], [-1.71, 7.01, 44.68], [0.3, 6.84, 43.09], [-0.95, 5.04, 41.48], [-1.77, 6.94, 40.94], [-0.96, 5.03, 39.27], [-1.78, 6.93, 38.72], [0.25, 6.78, 37.12], [-0.96, 5.03, 35.52], [-1.79, 6.92, 34.96], [-0.96, 5.02, 33.3], [-1.78, 6.92, 32.78], [0.18, 6.74, 31.15], [-1.03, 4.96, 29.64], [-1.78, 6.86, 28.9], [-3.76, 7.14, 45.26], [-4.59, 9.02, 44.68], [-2.58, 8.85, 43.09], [-3.83, 7.05, 41.48], [-4.65, 8.95, 40.94], [-3.84, 7.04, 39.27], [-4.66, 8.94, 38.72], [-2.63, 8.79, 37.12], [-3.85, 7.04, 35.52], [-4.67, 8.93, 34.96], [-3.83, 7.03, 33.29], [-4.7, 8.91, 32.71], [-2.64, 8.74, 31.1], [-3.87, 6.99, 29.65], [-4.58, 8.81, 28.87], [-6.64, 9.15, 45.26], [-7.47, 11.03, 44.68], [-5.46, 10.86, 43.09], [-6.71, 9.06, 41.48], [-7.53, 10.96, 40.94], [-6.72, 9.06, 39.27], [-7.54, 10.95, 38.72], [-5.51, 10.8, 37.12], [-6.73, 9.05, 35.52], [-7.55, 10.94, 34.96], [-6.74, 9.05, 33.29], [-7.55, 10.92, 32.75], [-5.52, 10.84, 31.16], [-6.81, 9.03, 28.83], [-7.77, 11.04, 28.86]], "largest_force_eV_per_A": 0.071}, "notes_on_the_results": {"warnings": ["The comparison with measurements had no search of the whole zone, and took every spin–orbit shift from r²SCAN, so it doesn't test how the edges of SnS are found here."]}, "run_times": ["structure search with the learned potential PET-MAD and D3 (277 atoms): 387 s on 16 vCPUs (AMD EPYC).", "r²SCAN+rVV10 potentials and edges of a bulk crystal in our DFT code, 2 runs (5 to 8 atoms): 5 to 8 s each on 16 vCPUs (AMD EPYC, Intel Xeon).", "HSE06 band edges of a bulk crystal in our DFT code, 2 runs (5 to 8 atoms): 5 to 20 s each on 16 vCPUs (AMD EPYC, Intel Xeon).", "r²SCAN+rVV10 relaxation of a slab in our DFT code, 3 runs (112 to 277 atoms): 87 to 1,258 s each on 16 vCPUs (AMD EPYC, Intel Xeon).", "r²SCAN+rVV10 single point of a slab in our DFT code, 3 runs (112 to 277 atoms): 76 to 358 s each on 16 vCPUs (AMD EPYC, Intel Xeon).", "HSE06 band edges of SnS, at listed points and over the zone, in our DFT code (8 atoms): 13 s on 16 vCPUs (AMD EPYC).", "HSE06 band edges of CaMg₂N₂, at listed points and over the zone, in our DFT code (5 atoms): 10 s on 16 vCPUs (AMD EPYC)."]}